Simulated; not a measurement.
{"property": "how strain changes a point defect's energies", "host": "monoclinic ZrO2", "formula": "ZrO2", "defect": "Nb on a site of Zr paired with Sr on a site of Zr", "symbol": "Nb_Zr–Sr_Zr", "method": "Plane-wave PAW DFT, in a supercell of 144 sites with one k-point away from Γ, Gaussian smearing of 0.01 eV and no symmetry, at 0 K and without vibrations, dispersion or spin–orbit coupling. Each charge starts from its own lowest site, structure and spin, which a search of many sites, rebonded shapes and random moves had found in r²SCAN and HSE06, without strain and with an older build. HSE06 relaxed the atoms to 0.005 eV/Å without strain, and to 0.01 at each strain of the series. DD-r²SCAN and r²SCAN each moved the atoms again, without strain. Each method has its own lattice and elastic constants, and its cutoff's middle is 510 eV in HSE06, 570 eV in DD-r²SCAN and 570 eV in r²SCAN. DD-r²SCAN is a dielectric-dependent global hybrid on r²SCAN, whose 20.6% of exact exchange is the inverse of r²SCAN's optical permittivity. Each relaxed cell was searched for lower electronic states, with an open shell's net spin held. A strained one starts from the unstrained structure and magnetic order, so another form may come lower under strain. Dipoles come from the stress less the perfect supercell's, averaged over the defect's own symmetry. Charged formation energies have Kumagai and Oba's correction, with r²SCAN's static permittivity and its slope in the strain. Their dipoles take the band edge's own slope, in place of the program's estimated offset.", "known_error": "Against measurements, and as a share of their mean size, HSE06 missed the volumes of 12 dopants in Si, Ge, GaAs and diamond by 20% on average, the pressure shifts of 16 levels in Si, Ge, GaAs and InP by 19%, and the traceless dipoles of 6 defects in Si and diamond by 26%, with every clear sign right. Most of those levels' shifts are largely the band's own. No other host was checked, and so no oxide or nitride.", "definitions": "Strain and stress are positive in tension. The conventional cell's a lies along x and its b in the plane of x and y, and tensors are listed as xx, yy, zz, yz, xz and xy. The elastic dipole is minus the formation energy's slope in the strain, with the atoms' chemical potentials fixed. The relaxation volume is that energy's slope in the pressure, where 1 Å³ is 6.24 meV/GPa. It's the crystal's change of volume at a fixed number of sites. An atom's listed neighbours are only its nearest, and may leave out bonds that are over about a tenth longer. A charged defect's values depend on where its electrons go, and have the Fermi level tied to the valence band's top unless they name the conduction band. Where a strain splits either edge, dipoles and slopes take its mean, while the series takes the highest valence state and the lowest conduction one. Under biaxial strain the crystal is a film on the named plane with a free face, and under uniaxial stress a bar along the named direction with free sides, both by linear elasticity. The values hold only for the printed form and its copies under the host's symmetry. Any form on an unlike site or along an unlike bond wasn't strained, though it can lie close in energy and have slopes of the other sign.", "notes": ["At the charge -3: In the search this pair lay above its separated parts at every Fermi level, so it isn't bound, and would last only while they can't move.", "By the search it can also take the charge +1 and +2, at which it wasn't strained.", "All the methods share a supercell and k-point that needn't have the host's symmetry. Where an unpaired electron has nearly equal orbitals to choose from, that can pick one or turn the dipole.", "At a biaxial strain of -2% in HSE06, the charge -1 may have changed its form, as an atom moved 0.31 Å.", "At a biaxial strain of -2% in HSE06, the charge -2 may have changed its form, as an atom moved 0.46 Å.", "At a biaxial strain of -2% in HSE06, the charge -3 may have changed its form, as an atom moved 0.33 Å."], "host_crystal": {"space_group": "P2_1/c", "a_b_c_Å": {"HSE06": [5.15, 5.197, 5.323], "DD-r²SCAN": [5.135, 5.199, 5.305], "r²SCAN": [5.153, 5.225, 5.33]}, "β_in_HSE06_degrees": 99.6, "volume_per_atom_Å3": {"HSE06": 11.71, "DD-r²SCAN": 11.65, "r²SCAN": 11.8}, "bulk_modulus_GPa": {"HSE06": 203, "DD-r²SCAN": 185, "r²SCAN": 176}, "elastic_constants_in_HSE06_GPa": {"C11": 344, "C12": 177, "C13": 107, "C15": 45, "C22": 393, "C23": 170, "C25": -6, "C33": 293, "C35": 1, "C44": 87, "C46": -10, "C55": 92, "C66": 130}, "band_gap_eV": {"HSE06": 5.3, "DD-r²SCAN": 6.02, "r²SCAN": 4.15}, "gap_under_pressure_meV_per_GPa": {"HSE06": -3.6, "DD-r²SCAN": 1.9, "r²SCAN": 0.8}, "dipole_to_add_per_unit_charge_for_the_conduction_band_in_HSE06_eV": [0.1, 3.7, -3.5, 0.0, -2.1, 0.0]}, "states": [{"charge": -1, "net_spin_μB": 0, "structure_in_HSE06": {"point_group_within_0.1_Å": "1", "in_words": "One Nb has 7 O at 1.83 to 2.26 Å, and lies on a site of Zr, which in the perfect crystal has 7 neighbours at a mean 2.15 Å. One Sr has 7 O at 2.27 to 2.44 Å, and lies on a site of Zr, which in the perfect crystal has 7 neighbours at a mean 2.15 Å.", "nearest_atoms_Å": ["Nb 1.45 -1.36 -0.20", "Sr -1.44 1.36 0.21", "O -0.08 -0.41 -0.51", "O 0.34 -2.80 0.48", "O 2.12 0.07 1.15", "O 2.99 -2.41 -1.12", "O 0.77 -1.99 -2.09", "O 2.58 -2.37 1.45", "O 2.55 0.21 -1.40", "O 0.50 2.46 0.63", "O -2.25 2.92 -1.33", "O -0.63 0.58 2.33", "O -2.71 2.97 1.52", "O -2.62 0.14 -1.54", "O -3.17 0.07 1.34"]}, "Bader_charges_and_volumes_in_HSE06": "Nb +2.91 e and 9.0 Å³; Sr +1.59 e and 14.1 Å³; the perfect host's O -1.36 e and 12.7 Å³; the perfect host's Zr +2.73 e and 9.8 Å³", "elastic_dipole_eV": {"HSE06": [15.3, 12.2, 8.7, 0.0, 1.6, -3.5], "DD-r²SCAN": [15.2, 12.1, 8.3, 0.2, 1.9, -3.6], "r²SCAN": [14.7, 11.7, 8.0, 0.1, 1.9, -3.3]}, "relaxation_volume_Å3": {"HSE06": 9.1, "DD-r²SCAN": 9.3, "r²SCAN": 9.5}, "relaxation_volume_with_the_Fermi_level_at_the_conduction_band_Å3": {"HSE06": 9.7, "DD-r²SCAN": 9.0, "r²SCAN": 9.4}, "slopes_of_the_formation_energy": {"meV_per_%_of_biaxial_strain": {"(0 0 1)": {"HSE06": -186, "DD-r²SCAN": -182, "r²SCAN": -177}}, "meV_per_%_of_strain_under_uniaxial_stress": {"[1 0 0]": {"HSE06": -85, "DD-r²SCAN": -86, "r²SCAN": -83}}}}, {"charge": -2, "net_spin_μB": 1, "structure_in_HSE06": {"point_group_within_0.04_Å": "1", "in_words": "One Nb has 7 O at 1.94 to 2.29 Å, and lies on a site of Zr, which in the perfect crystal has 7 neighbours at a mean 2.15 Å. One Sr has 7 O at 2.29 to 2.48 Å, and lies on a site of Zr, which in the perfect crystal has 7 neighbours at a mean 2.15 Å. The host's other largest moves are O by 0.36 Å. The largest moments, in μB, are 0.74 on Nb.", "nearest_atoms_Å": ["Nb 1.24 -0.18 1.11", "Sr -1.23 0.18 -1.11", "O 0.80 -0.79 -0.69", "O -0.41 0.96 1.05", "O 0.02 -1.65 1.83", "O 1.88 1.32 2.54", "O 2.32 -1.18 2.73", "O 2.35 1.41 -0.09", "O 2.99 -1.30 0.15", "O -0.03 1.99 -1.86", "O -2.06 -1.36 -2.66", "O -2.51 -1.42 0.19", "O -2.96 1.48 0.02", "O -2.48 1.41 -2.86"]}, "Bader_charges_and_volumes_in_HSE06": "Nb +2.55 e and 10.3 Å³; Sr +1.59 e and 14.1 Å³", "elastic_dipole_eV": {"HSE06": [20.6, 14.7, 6.1, -0.8, 1.0, 2.0], "DD-r²SCAN": [21.5, 14.6, 7.7, -0.9, 1.1, 2.1], "r²SCAN": [20.4, 13.6, 7.1, -0.9, 1.1, 2.0]}, "relaxation_volume_Å3": {"HSE06": 10.2, "DD-r²SCAN": 11.6, "r²SCAN": 11.5}, "relaxation_volume_with_the_Fermi_level_at_the_conduction_band_Å3": {"HSE06": 11.3, "DD-r²SCAN": 11.0, "r²SCAN": 11.3}, "slopes_of_the_formation_energy": {"meV_per_%_of_biaxial_strain": {"(0 0 1)": {"HSE06": -291, "DD-r²SCAN": -280, "r²SCAN": -264}}, "meV_per_%_of_strain_under_uniaxial_stress": {"[1 0 0]": {"HSE06": -134, "DD-r²SCAN": -143, "r²SCAN": -136}}}}, {"charge": -3, "net_spin_μB": 2, "structure_in_HSE06": {"point_group_within_0.04_Å": "1", "in_words": "One Nb has 7 O at 2.03 to 2.30 Å, and lies on a site of Zr, which in the perfect crystal has 7 neighbours at a mean 2.15 Å. One Sr has 7 O at 2.27 to 2.49 Å, and lies on a site of Zr, which in the perfect crystal has 7 neighbours at a mean 2.15 Å. The largest moments, in μB, are 1.41 on Nb.", "nearest_atoms_Å": ["Nb 1.26 -0.17 1.10", "Sr -1.26 0.18 -1.10", "O 0.70 -0.91 -0.70", "O -0.46 0.99 1.03", "O -0.04 -1.71 1.85", "O 1.86 1.37 2.59", "O 2.35 -1.22 2.76", "O 2.32 1.42 -0.11", "O 2.99 -1.32 0.10", "O -0.06 1.97 -1.89", "O -2.09 -1.37 -2.66", "O -2.56 -1.43 0.18", "O -3.02 1.47 0.00", "O -2.51 1.40 -2.87"]}, "Bader_charges_and_volumes_in_HSE06": "Nb +2.15 e and 12.0 Å³; Sr +1.58 e and 14.1 Å³", "elastic_dipole_eV": {"HSE06": [27.9, 19.6, 9.9, 0.4, 0.2, 2.9], "DD-r²SCAN": [30.1, 20.0, 13.4, 0.4, 0.1, 3.0], "r²SCAN": [27.7, 17.9, 11.9, 0.3, 0.0, 2.8]}, "relaxation_volume_Å3": {"HSE06": 14.5, "DD-r²SCAN": 17.8, "r²SCAN": 17.1}, "relaxation_volume_with_the_Fermi_level_at_the_conduction_band_Å3": {"HSE06": 16.2, "DD-r²SCAN": 16.9, "r²SCAN": 16.8}, "slopes_of_the_formation_energy": {"meV_per_%_of_biaxial_strain": {"(0 0 1)": {"HSE06": -381, "DD-r²SCAN": -365, "r²SCAN": -336}}, "meV_per_%_of_strain_under_uniaxial_stress": {"[1 0 0]": {"HSE06": -187, "DD-r²SCAN": -208, "r²SCAN": -195}}}}], "levels": [{"transition": "(-1/-2)", "notes": ["These charges' lowest forms are different centres, on unlike sites, along unlike axes or with their parts exchanged. So this level and its shifts hold only if the defect can move from one to the other."], "above_the_valence_band_eV": {"HSE06": 4.25, "DD-r²SCAN": 4.58, "r²SCAN": 3.59}, "growth_of_its_distance_from_the_valence_band_meV_per_GPa": {"HSE06": 7, "DD-r²SCAN": 14, "r²SCAN": 12}, "growth_of_its_distance_from_the_conduction_band_meV_per_GPa": {"HSE06": -10, "DD-r²SCAN": -12, "r²SCAN": -12}}, {"transition": "(-2/-3)", "above_the_valence_band_eV": {"HSE06": 4.89, "DD-r²SCAN": 5.26, "r²SCAN": 4.1}, "growth_of_its_distance_from_the_valence_band_meV_per_GPa": {"HSE06": 27, "DD-r²SCAN": 39, "r²SCAN": 35}, "growth_of_its_distance_from_the_conduction_band_meV_per_GPa": {"HSE06": -31, "DD-r²SCAN": -37, "r²SCAN": -34}}], "agreement_of_the_methods": "Each of the defect's volumes and slopes has 3 methods. Of the 16 that aren't close to zero, they agree on every sign, and their range is a median 10% of the largest size. They agree on the order of the charges' volumes.", "series_in_HSE06": {"hydrostatic_pressure": {"volume_change_%": [-1.5, 0.0, 1.5], "pressure_GPa": [2.91, 0.0, -3.05], "band_gap_eV": [5.294, 5.296, 5.311], "charge_-1": {"change_in_formation_energy_meV": [168, 0, -176], "mean_distance_from_Nb_to_its_2_nearest_O_Å": [1.885, 1.883, 1.882], "mean_distance_from_Sr_to_its_7_nearest_O_Å": [2.368, 2.38, 2.395]}, "charge_-2": {"change_in_formation_energy_meV": [203, 0, -190], "mean_distance_from_Nb_to_its_4_nearest_O_Å": [2.033, 2.039, 2.046], "mean_distance_from_Sr_to_its_7_nearest_O_Å": [2.373, 2.384, 2.398]}, "charge_-3": {"change_in_formation_energy_meV": [297, 0, -264], "mean_distance_from_Nb_to_its_6_nearest_O_Å": [2.155, 2.166, 2.179], "mean_distance_from_Sr_to_its_7_nearest_O_Å": [2.373, 2.384, 2.398]}, "(-1/-2)_between_different_centres_above_the_valence_band_eV": [4.287, 4.251, 4.238], "(-2/-3)_above_the_valence_band_eV": [4.986, 4.892, 4.819]}, "biaxial_strain_on_(0 0 1)": {"strain_%": [-2.0, -1.0, 0.0, 1.0, 2.0], "stress_GPa": [-8.19, -4.09, 0.0, 3.97, 7.74], "volume_change_per_unit_strain": 1.05, "band_gap_eV": [5.553, 5.396, 5.296, 5.226, 5.17], "rise_of_the_valence_top_beyond_its_mean_slope_meV": [-42, -12, 0, -10, -36], "charge_-1": {"change_in_formation_energy_meV": [334, 186, 0, -182, -356], "mean_distance_from_Nb_to_its_2_nearest_O_Å": [1.863, 1.872, 1.883, 1.892, 1.902], "mean_distance_from_Sr_to_its_7_nearest_O_Å": [2.364, 2.369, 2.38, 2.393, 2.406]}, "charge_-2": {"change_in_formation_energy_meV": [582, 310, 0, -278, -530], "mean_distance_from_Nb_to_its_4_nearest_O_Å": [2.031, 2.031, 2.039, 2.047, 2.054], "mean_distance_from_Sr_to_its_7_nearest_O_Å": [2.368, 2.373, 2.384, 2.396, 2.408]}, "charge_-3": {"change_in_formation_energy_meV": [787, 400, 0, -361, -687], "mean_distance_from_Nb_to_its_6_nearest_O_Å": [2.154, 2.156, 2.166, 2.176, 2.186], "mean_distance_from_Sr_to_its_7_nearest_O_Å": [2.37, 2.374, 2.384, 2.396, 2.408]}, "(-1/-2)_between_different_centres_above_the_valence_band_eV": [4.499, 4.376, 4.251, 4.156, 4.078], "(-2/-3)_above_the_valence_band_eV": [5.097, 4.981, 4.892, 4.809, 4.736]}, "uniaxial_stress_along_[1 0 0]": {"strain_%": [-1.0, 0.0, 1.0], "stress_GPa": [-2.3, 0.0, 2.43], "volume_change_per_unit_strain": 0.47, "band_gap_eV": [5.296, 5.296, 5.285], "charge_-1": {"change_in_formation_energy_meV": [81, 0, -88], "mean_distance_from_Nb_to_its_2_nearest_O_Å": [1.882, 1.883, 1.884], "mean_distance_from_Sr_to_its_7_nearest_O_Å": [2.377, 2.38, 2.384]}, "charge_-2": {"change_in_formation_energy_meV": [132, 0, -138], "mean_distance_from_Nb_to_its_4_nearest_O_Å": [2.038, 2.039, 2.04], "mean_distance_from_Sr_to_its_7_nearest_O_Å": [2.382, 2.384, 2.387]}, "charge_-3": {"change_in_formation_energy_meV": [189, 0, -191], "mean_distance_from_Nb_to_its_6_nearest_O_Å": [2.164, 2.166, 2.168], "mean_distance_from_Sr_to_its_7_nearest_O_Å": [2.382, 2.384, 2.388]}, "(-1/-2)_between_different_centres_above_the_valence_band_eV": [4.303, 4.251, 4.202], "(-2/-3)_above_the_valence_band_eV": [4.949, 4.892, 4.84]}}, "run_times": ["HSE06 relaxation and search for lower states of the perfect supercell, in the DFT code (144 atoms): 37 s on one H200.", "HSE06 relaxation and search for lower states, in the DFT code, 3 runs (144 atoms): 34 to 43 s each on one H100.", "HSE06 relaxations and searches for lower states under strain of the perfect supercell, in the DFT code, 2 runs (144 atoms): 54 to 107 s each on one H100.", "HSE06 relaxations and searches for lower states under strain of the perfect supercell, in the DFT code (144 atoms): 51 s on one H200.", "HSE06 relaxations and searches for lower states under strain, in the DFT code, 3 runs (144 atoms): 211 to 344 s each on one H100.", "DD-r²SCAN relaxation and search for lower states of the perfect supercell, in the DFT code (144 atoms): 49 s on one H200.", "DD-r²SCAN relaxation and search for lower states, in the DFT code, 3 runs (144 atoms): 44 to 59 s each on one H100.", "r²SCAN relaxation and search for lower states of the perfect supercell, in the DFT code (144 atoms): 147 s on 8 vCPUs (AMD EPYC).", "r²SCAN relaxation and search for lower states, in the DFT code, 3 runs (144 atoms): 246 to 426 s each on 8 vCPUs (AMD EPYC 9755)."]}